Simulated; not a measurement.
{"formula": "Fr2RbGdCl6", "space_group": "Fm-3m", "property": "effective masses", "method": {"name": "r²SCAN+rVV10 without spin–orbit coupling or phonons, as the bare bands' conductivity masses, averaged over each edge's carriers at 300 K", "program": "The DFT code and BoltzTraP2 26.3.1"}, "notes": ["The distance to the next band is the least at one k-point, among the states within 0.1 eV of the edge.", "A density-of-states mass is that of one band with both spins which would hold as many carriers.", "Spin–orbit coupling on its heavy atoms can change the masses markedly.", "Spin–orbit coupling splits a degenerate valence top, and in our tests on nine cubic crystals made the holes' density-of-states mass 1.8 times lighter.", "The moments are held in their order, which a real crystal may have lost at 300 K. Another order, even of nearly the same energy, can halve or double a heavy mass.", "Values are capped at 50 mₑ. A heavier mass is only rough, and the interpolation's noise can make it far too light.", "The remaining notes are on the crystal's structure and ground state.", "Nearly all the compounds of Fr from which the hull is built are copies of like elements' compounds, so a missing competing phase is likelier than usual.", "The gap of a halide in r²SCAN+rVV10 is typically 25 to 35% too narrow, by our tests.", "With spin–orbit coupling a gap in r²SCAN+rVV10 is usually too narrow, so it needn't be nearer the real one than the gap without.", "r²SCAN+rVV10 can choose the wrong magnetic order, or give one to a crystal that really has none."], "caution": "Some of these results are doubtful; see the notes after them.", "structure": {"cell": {"a": 11.393}, "sites": [["Fr", "8c", 0.25, 0.25, 0.25], ["Rb", "4a", 0, 0, 0], ["Gd", "4b", 0.5, 0.5, 0.5], ["Cl", "24e", 0.2678, 0, 0]], "relaxed_in": "r²SCAN+rVV10", "starting_structure": "a guess, made by putting other elements into another crystal's structure, with its cell estimated from like compounds, by learned potentials and a fit to DFT's volumes"}, "values": {"electron_mass_mₑ": "over 50", "electron_density_of_states_mass_mₑ": 23, "effective_density_of_conduction_states_at_300_K_per_cm3": 2.8e+21, "conduction_bottom_at": "Γ", "distance_to_the_next_conduction_band_of_its_spin_eV": 0.06, "distance_to_the_conduction_bottom_of_the_other_spin_eV": 0.8, "hole_mass_mₑ": 3.9, "hole_density_of_states_mass_mₑ": 12, "effective_density_of_valence_states_at_300_K_per_cm3": 1.1e+21, "valence_top_at": "Γ", "distance_to_the_next_valence_band_of_its_spin_eV": 0.0, "distance_to_the_valence_top_of_the_other_spin_eV": 0.0}, "ground_state": {"method": "r²SCAN+rVV10", "program": "dft", "energy_above_hull_meV_per_atom": 25, "magnetic_order": "ferromagnetic", "kind_of_order_is_decided_in_this_method": false}, "notes_on_the_results": {"notes": ["Electrons, whose edge lies at Γ: 3000 mₑ in all directions. Their density-of-states mass, that of one band with both spins which would hold as many carriers as all their valleys do, is 23.0 mₑ. At the edge's own wavevector, the next band of its spin lies 0.08 eV higher. Among the states within 0.1 eV of the edge, that vertical distance falls to about 0.06 eV. The other spin's edge lies about 0.80 eV higher.", "Three bands of one spin meet at the valence top, to within 5 meV.", "HSE06 puts the conduction bottom in the other spin, so the electrons' masses may differ from these.", "The conduction bottom is probably gadolinium's empty 4f level, as it chiefly was in 161 of the 162 similar crystals with such heavy electrons whose edges we analysed. The electrons' masses then depend strongly on where that level falls, and in one repeat a second code's was nearly three times as heavy.", "The remaining notes are on the crystal's structure and ground state.", "The magnetic order is undecided, since the lowest states are too close to rank with confidence. The spins lie 8.1 Å or more apart and hardly couple, so they would be paramagnetic at all but the lowest temperatures."], "on_the_method": {"known_error": "We have no test on magnets or on bands as narrow as its electrons' and holes', whose masses depend strongly on the functional, and whose real carriers often hop as small polarons."}}, "run_times": {"this_property": ["r²SCAN+rVV10 single point with band energies, 5 runs (10 atoms, 128 k-points, spin-polarised): from 16 s (bands at 61 k-points) to 2.0 min (bands at 320 k-points) on 16 vCPUs, summing to 4.6 min.", "r²SCAN+rVV10 single point with band energies (10 atoms, 128 k-points, bands at 7 k-points, spin-polarised): 2.4 min on 4 vCPUs (Intel Xeon).", "BoltzTraP2, band interpolation and Boltzmann transport (10 atoms, 25 bands, 152 irreducible k-points): 10 s on 4 vCPUs (Intel Xeon).", "Together these used 84 vCPU-minutes."]}}